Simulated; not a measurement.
{"material": "Fm-3m HfO₂(111) on I4₁/a HfGeO₄(112)", "family": "junctions of semiconductors and insulators", "design": {"substrate": "HfGeO4", "film": "HfO2 Fm-3m", "fit": 1}, "method": "One abrupt interface between two stoichiometric slabs in vacuum, at 0 K, with the film strained to the substrate. Indices are on the axes of each space group's standard setting. Each crystal was relaxed beforehand in r²SCAN+rVV10 in VASP. The learned potential PET-MAD ranked its faces and endings, and with D3 chose the arrangement, and but for magnetic metals and some other magnets set the film's thinning and inner displacements and each slab's far face, which DFT holds as they are. r²SCAN+rVV10 in our DFT code (PAW, 480 eV, dipole correction) relaxed up to 6 Å on each side of the interface, and the same atoms of each slab alone, for up to three pairs of endings. The values are those of the pair with the highest work of separation less the cost of its two cuts, which is the potential's less what the bare slabs gain in DFT. Band edges are those of the unstrained bulk crystals in HSE06, plus any spin–orbit shift from r²SCAN in VASP, lined up by the atoms' potentials in each slab's middle, and followed to the interface along any field there.", "check_against_measurements": {"summary": "The valence offsets were compared with published measurements on 103 pairs, whatever face was measured, and the conduction offsets on 40, many of them derived from measured gaps. They were 0.91 and 0.93 eV off (root mean square). Half of the valence offsets were within 0.38 eV, but 19 missed by over 1 eV, and the worst by 3.9 eV. Sorted afterwards, those with a face that is said to be made neutral by a partly filled plane, or with a warning of a field, did no better than predicting no change, and those with a gap of over 6 eV were about 1.2 eV off. The work and the dipole are unchecked. About a fifth of the library was added after this comparison: most of its magnets, ordered alloys and semimetals, every crystal of over 24 atoms, and those with Pr, Nd or a noble gas.", "properties": {"valence offset": {"bar": "missed, with a mean error in a change of 0.92 eV, against a bar of 0.35 and 1.76 for predicting no change", "least_change_taken_as_resolved": "0.95 eV"}, "conduction offset": {"bar": "missed, with a mean error in a change of 0.70 eV, against a bar of 0.35 and 1.42 for predicting no change", "least_change_taken_as_resolved": "0.95 eV"}}}, "known_limit": "Our DFT code often warns that a k-mesh, which is shifted off Γ, lacks the crystal's symmetry. For 107 bulk crystals with that warning, the HSE06 gaps were within 0.1 eV of VASP's. Its effect on the slabs is untested.", "warnings": ["Nothing tests how far the two crystals would react in time, or whether this interface could be grown. Other faces, endings or oxygen contents can give very different values."], "substrate": {"formula": "HfGeO4", "space_group": "I4_1/a", "lattice_lengths_A": [4.846, 4.846, 10.453], "face": "(112)", "cells_in_the_ending": 1, "outer_planes_before_relaxing": "O, O₂ at 0.4 Å, Hf₂Ge₂O at 1.1 Å, O at 1.3 Å", "on_the_relaxed_bare_face": "each element's outermost atom lies at a depth of 0.0 Å for O, 1.0 Å for Ge and 1.0 Å for Hf", "hse06_gap_eV": 6.24, "r2scan_rvv10_gap_without_spin_orbit_coupling_eV": 5.04, "spin_orbit_coupling_included": true, "bare_ionisation_energy_eV": 8.73, "bare_electron_affinity_eV": 2.49}, "film": {"formula": "HfO2", "space_group": "Fm-3m", "lattice_lengths_A": [5.038, 5.038, 5.038], "face": "(111)", "cells_in_the_ending": 1, "outer_planes_before_relaxing": "O, Hf at 0.7 Å, O at 1.5 Å, O at 2.9 Å", "on_the_relaxed_bare_face": "each element's outermost atom lies at a depth of 0.0 Å for O and 0.8 Å for Hf", "note": "The lattice lengths are the unstrained crystal's, and the bare levels the strained film's.", "hse06_gap_eV": 5.43, "r2scan_rvv10_gap_without_spin_orbit_coupling_eV": 4.29, "spin_orbit_coupling_included": true, "bare_ionisation_energy_eV": 7.98, "bare_electron_affinity_eV": 2.55}, "fit": "4 cells of HfO₂(111) on 1 of HfGeO₄(112), with [1-21] along [11-1], in 42.8 Å² and 168 atoms; the film is strained by +1.3% and −3.8% in the plane and +1.8% along its normal", "values": {"valence_offset_eV": 0.32, "conduction_offset_eV": -0.49, "work_of_separation_J_per_m2": 2.87, "shortest_distance_across_A": 1.81, "interface_dipole_eV": -0.43, "alignment": "straddling (type I), with the lower conduction edge in HfO₂ and the higher valence edge in HfO₂"}, "standard_errors": {}, "definitions": {"valence_offset_eV": "The film's valence edge less the substrate's.", "conduction_offset_eV": "The film's conduction edge less the substrate's.", "work_of_separation_J_per_m2": "The energy to part the interface into two relaxed slabs, with the film still strained.", "shortest_distance_across_A": "The shortest distance between an atom of the substrate and one of the film.", "interface_dipole_eV": "How far joining raises the film's levels against the substrate's, from where a common vacuum level puts them."}, "search": ["the learned potential PET-MAD, with D3's dispersion, relaxed 32 placings, and has a work of separation of 2.75 J/m² for this one", "HfGeO₄ ends, before relaxing and in one cell of its face, in O, O₂ at 0.4 Å, Hf₂Ge₂O at 1.1 Å, O at 1.3 Å", "HfO₂ ends, before relaxing and in one cell of its face, in O, Hf at 0.7 Å, O at 1.5 Å, O at 2.9 Å"], "other_endings": [], "bonding": "shortest distance across 1.81 Å (O–Ge, the film's atom first); contacts within 1.17 times their covalent radii and 0.7 Å of both atoms' shortest: O–Ge 2.3 per nm² at 1.81 Å, Hf–O 9.3 per nm² at 1.99–2.75 Å, O–Hf 4.7 per nm² at 2.13–2.22 Å", "structure": {"cell_A": [[6.249, 0.0, 0.0], [0.0, 6.853, 0.0], [0.0, 0.0, 53.76]], "symbols": "O O O O Hf Hf Ge Ge O O O O O O O O Hf Hf Ge Ge O O O O O O O O Hf Hf Ge Ge O O O O O O O O Hf Hf Ge Ge O O O O O O O O Hf Hf Ge Ge O O O O O O O O Hf Hf Ge Ge O O O O O O O O Hf Hf Ge Ge O O O O O Hf O O Hf O O Hf O O Hf O O Hf O O Hf O O Hf O O Hf O O Hf O O Hf O O Hf O O Hf O O Hf O O Hf O O Hf O O Hf O O Hf O O Hf O O Hf O O Hf O O Hf O O Hf O O Hf O O Hf O O Hf O O Hf O O Hf O O Hf O", "substrate_atoms": 84, "positions_from_the_learned_potential_A": [[2.7, 5.78, 6.93], [2.47, 1.77, 7.37], [4.71, 3.28, 7.2], [5.19, 0.23, 7.56], [4.27, 5.14, 7.98], [1.33, 6.74, 8.04], [4.27, 1.76, 7.92], [1.38, 3.24, 8.12], [0.43, 4.76, 7.91], [0.53, 1.87, 8.78], [2.75, 3.93, 8.95], [3.03, 6.62, 9.2], [4.4, 2.03, 9.72], [4.7, 4.81, 10.08], [0.51, 6.57, 10.06], [0.87, 3.6, 10.7], [6.18, 1.69, 10.86], [3.12, 3.42, 10.92], [6.22, 5.1, 10.91], [3.1, 0.02, 10.93], [2.16, 1.51, 11.1], [2.57, 5.35, 11.65], [4.66, 0.34, 11.69], [4.88, 3.1, 12.03], [0.09, 5.47, 12.64], [0.31, 1.39, 12.97], [2.4, 3.23, 13.02], [2.76, 0.2, 13.56], [1.86, 5.14, 13.76], [4.98, -0.0, 13.76], [1.86, 1.71, 13.76], [4.98, 3.43, 13.76], [4.08, 4.94, 13.96], [4.44, 1.91, 14.51], [0.29, 3.75, 14.55], [0.51, 6.53, 14.89], [1.97, 2.04, 15.5], [2.19, 4.81, 15.84], [4.28, 6.65, 15.88], [4.64, 3.63, 16.43], [3.74, 1.71, 16.63], [0.61, 3.43, 16.63], [3.74, 5.14, 16.63], [0.61, -0.0, 16.63], [5.96, 1.51, 16.83], [0.07, 5.34, 17.37], [2.17, 0.33, 17.42], [2.38, 3.1, 17.76], [3.85, 5.47, 18.37], [4.07, 1.39, 18.7], [6.16, 3.23, 18.75], [0.27, 0.2, 19.29], [5.62, 5.14, 19.49], [2.49, -0.0, 19.49], [5.62, 1.71, 19.49], [2.49, 3.43, 19.49], [1.59, 4.94, 19.69], [1.95, 1.91, 20.24], [4.04, 3.75, 20.29], [4.26, 6.53, 20.62], [5.73, 2.05, 21.23], [5.94, 4.81, 21.56], [1.79, 6.65, 21.62], [2.16, 3.63, 22.16], [1.25, 1.71, 22.36], [4.37, 3.42, 22.37], [1.24, 5.13, 22.34], [4.37, 6.85, 22.36], [3.47, 1.51, 22.55], [3.85, 5.34, 23.13], [5.92, 0.34, 23.14], [6.13, 3.12, 23.51], [1.31, 5.42, 24.07], [1.59, 1.41, 24.42], [3.68, 3.21, 24.53], [4.04, 0.21, 25.05], [3.09, 5.16, 25.22], [0.0, 0.04, 25.22], [3.12, 1.71, 25.27], [0.03, 3.47, 25.24], [5.36, 4.95, 25.57], [5.71, 1.97, 25.97], [1.6, 3.71, 26.03], [1.75, 6.52, 26.23], [4.25, 0.03, 46.83], [2.04, 0.03, 45.99], [3.18, 1.74, 45.24], [2.05, 0.03, 43.83], [3.11, 1.74, 43.07], [4.15, 0.03, 42.32], [3.03, 1.75, 40.85], [4.09, 0.03, 40.1], [2.02, 0.03, 39.35], [4.07, 0.03, 37.89], [2.01, 0.03, 37.14], [3.07, 1.75, 36.39], [1.99, 0.03, 34.93], [3.05, 1.75, 34.18], [4.11, 0.03, 33.43], [3.11, 1.78, 31.92], [4.06, 0.05, 31.21], [1.91, 0.07, 30.63], [3.88, 0.13, 29.05], [2.06, 0.01, 28.16], [3.19, 1.85, 27.07], [4.25, 3.46, 46.83], [2.04, 3.46, 45.99], [3.18, 5.17, 45.24], [2.05, 3.46, 43.83], [3.11, 5.17, 43.07], [4.15, 3.46, 42.32], [3.03, 5.17, 40.85], [4.09, 3.46, 40.1], [2.02, 3.46, 39.35], [4.07, 3.46, 37.89], [2.01, 3.46, 37.14], [3.07, 5.17, 36.39], [1.99, 3.46, 34.93], [3.05, 5.17, 34.18], [4.11, 3.46, 33.43], [3.08, 5.13, 31.88], [4.12, 3.44, 31.19], [1.74, 3.42, 30.45], [3.82, 3.29, 29.11], [1.94, 3.48, 28.17], [3.33, 5.0, 27.33], [1.12, 1.74, 46.83], [5.17, 1.74, 45.99], [0.05, 3.46, 45.24], [5.18, 1.74, 43.83], [6.23, 3.46, 43.07], [1.02, 1.75, 42.32], [6.16, 3.46, 40.85], [0.97, 1.75, 40.1], [5.15, 1.75, 39.35], [0.95, 1.75, 37.89], [5.13, 1.75, 37.14], [6.19, 3.46, 36.39], [5.12, 1.75, 34.93], [6.17, 3.46, 34.18], [0.98, 1.75, 33.43], [6.04, 3.48, 32.02], [0.92, 1.74, 31.27], [5.3, 1.71, 30.35], [1.07, 1.64, 28.69], [5.13, 1.77, 28.17], [6.05, 3.54, 27.89], [1.12, 5.17, 46.83], [5.17, 5.17, 45.99], [0.05, 0.03, 45.24], [5.18, 5.17, 43.83], [6.23, 0.03, 43.07], [1.02, 5.17, 42.32], [6.16, 0.03, 40.85], [0.97, 5.17, 40.1], [5.15, 5.17, 39.35], [0.95, 5.17, 37.89], [5.13, 5.17, 37.14], [6.19, 0.03, 36.39], [5.12, 5.17, 34.93], [6.17, 0.03, 34.18], [0.98, 5.17, 33.43], [6.04, 0.0, 32.02], [0.96, 5.18, 31.21], [5.2, 5.19, 30.35], [1.14, 5.28, 28.92], [5.08, 5.19, 28.3], [5.78, 6.82, 27.38]], "relaxed_positions_A": [[2.7, 5.78, 6.93], [2.47, 1.77, 7.37], [4.71, 3.28, 7.2], [5.19, 0.23, 7.56], [4.27, 5.14, 7.98], [1.33, 6.74, 8.04], [4.27, 1.76, 7.92], [1.38, 3.24, 8.12], [0.43, 4.76, 7.91], [0.53, 1.87, 8.78], [2.75, 3.93, 8.95], [3.03, 6.62, 9.2], [4.4, 2.03, 9.72], [4.7, 4.81, 10.08], [0.51, 6.57, 10.06], [0.87, 3.6, 10.7], [6.18, 1.69, 10.86], [3.12, 3.42, 10.92], [6.22, 5.1, 10.91], [3.1, 0.02, 10.93], [2.16, 1.51, 11.1], [2.57, 5.35, 11.65], [4.66, 0.34, 11.69], [4.88, 3.1, 12.03], [0.09, 5.47, 12.64], [0.31, 1.39, 12.97], [2.4, 3.23, 13.02], [2.76, 0.2, 13.56], [1.86, 5.14, 13.76], [4.98, 0.0, 13.76], [1.86, 1.71, 13.76], [4.98, 3.43, 13.76], [4.08, 4.94, 13.96], [4.44, 1.91, 14.51], [0.29, 3.75, 14.55], [0.51, 6.53, 14.89], [1.97, 2.04, 15.5], [2.19, 4.81, 15.84], [4.28, 6.65, 15.88], [4.64, 3.63, 16.43], [3.74, 1.71, 16.63], [0.61, 3.43, 16.63], [3.74, 5.14, 16.63], [0.61, 0.0, 16.63], [5.96, 1.51, 16.83], [0.07, 5.34, 17.37], [2.17, 0.33, 17.42], [2.38, 3.1, 17.76], [3.85, 5.47, 18.37], [4.07, 1.39, 18.7], [6.16, 3.23, 18.75], [0.27, 0.2, 19.29], [5.62, 5.14, 19.49], [2.49, 0.0, 19.49], [5.62, 1.71, 19.49], [2.49, 3.43, 19.49], [1.59, 4.94, 19.69], [1.95, 1.91, 20.24], [4.04, 3.75, 20.29], [4.26, 6.53, 20.62], [5.73, 2.05, 21.23], [5.94, 4.81, 21.56], [1.79, 6.64, 21.62], [2.15, 3.63, 22.16], [1.24, 1.71, 22.36], [4.37, 3.42, 22.37], [1.23, 5.13, 22.34], [4.37, 6.85, 22.36], [3.47, 1.51, 22.56], [3.85, 5.34, 23.13], [5.91, 0.34, 23.14], [6.13, 3.12, 23.51], [1.3, 5.42, 24.08], [1.58, 1.41, 24.42], [3.67, 3.21, 24.54], [4.03, 0.21, 25.06], [3.08, 5.16, 25.22], [-0.0, 0.04, 25.22], [3.11, 1.71, 25.27], [0.02, 3.47, 25.25], [5.35, 4.95, 25.58], [5.7, 1.96, 25.98], [1.59, 3.71, 26.04], [1.74, 6.52, 26.23], [4.26, 0.03, 46.84], [2.05, 0.03, 46.0], [3.18, 1.74, 45.25], [2.06, 0.03, 43.84], [3.12, 1.74, 43.08], [4.16, 0.03, 42.32], [3.04, 1.74, 40.86], [4.1, 0.03, 40.11], [2.03, 0.03, 39.36], [4.08, 0.03, 37.9], [2.02, 0.03, 37.15], [3.08, 1.74, 36.4], [2.0, 0.03, 34.94], [3.06, 1.74, 34.19], [4.12, 0.03, 33.44], [3.11, 1.78, 31.93], [4.07, 0.05, 31.22], [1.92, 0.07, 30.63], [3.88, 0.12, 29.06], [2.06, 0.01, 28.16], [3.18, 1.85, 27.08], [4.26, 3.45, 46.84], [2.05, 3.45, 46.0], [3.18, 5.17, 45.25], [2.06, 3.45, 43.84], [3.12, 5.17, 43.08], [4.16, 3.46, 42.32], [3.04, 5.17, 40.86], [4.1, 3.46, 40.11], [2.03, 3.46, 39.36], [4.08, 3.46, 37.9], [2.02, 3.46, 37.15], [3.08, 5.17, 36.4], [2.0, 3.46, 34.94], [3.06, 5.17, 34.19], [4.12, 3.46, 33.44], [3.08, 5.12, 31.89], [4.13, 3.43, 31.19], [1.75, 3.42, 30.45], [3.82, 3.3, 29.12], [1.93, 3.48, 28.18], [3.32, 5.01, 27.33], [1.13, 1.74, 46.84], [5.18, 1.74, 46.0], [0.06, 3.45, 45.25], [5.19, 1.74, 43.84], [6.24, 3.45, 43.08], [1.03, 1.74, 42.32], [6.17, 3.46, 40.86], [0.98, 1.74, 40.11], [5.16, 1.74, 39.36], [0.96, 1.74, 37.9], [5.14, 1.74, 37.15], [6.2, 3.46, 36.4], [5.12, 1.74, 34.94], [6.18, 3.46, 34.19], [0.99, 1.74, 33.44], [6.05, 3.48, 32.04], [0.93, 1.74, 31.27], [5.3, 1.72, 30.35], [1.07, 1.64, 28.71], [5.14, 1.76, 28.17], [6.05, 3.53, 27.89], [1.13, 5.17, 46.84], [5.18, 5.17, 46.0], [0.06, 0.03, 45.25], [5.19, 5.17, 43.84], [6.24, 0.03, 43.08], [1.03, 5.17, 42.32], [6.17, 0.03, 40.86], [0.98, 5.17, 40.11], [5.16, 5.17, 39.36], [0.96, 5.17, 37.9], [5.14, 5.17, 37.15], [6.2, 0.03, 36.4], [5.12, 5.17, 34.94], [6.18, 0.03, 34.19], [0.99, 5.17, 33.44], [6.05, 0.01, 32.03], [0.96, 5.18, 31.22], [5.2, 5.18, 30.36], [1.13, 5.28, 28.92], [5.08, 5.19, 28.31], [5.77, 6.81, 27.39]], "largest_force_eV_per_A": 0.016}, "run_times": ["structure search with the learned potential PET-MAD and D3 (168 atoms): 534 s on 16 vCPUs (Intel Xeon).", "r²SCAN+rVV10 potentials and edges of a bulk crystal in our DFT code, 2 runs (3 to 12 atoms): 6 to 7 s each on 16 vCPUs (AMD EPYC, Intel Xeon).", "HSE06 band edges of a bulk crystal in our DFT code, 2 runs (3 to 12 atoms): 8 to 11 s each on 16 vCPUs (AMD EPYC, Intel Xeon).", "r²SCAN+rVV10 relaxation of a slab in our DFT code, 3 runs (84 to 168 atoms): 66 to 681 s each on 16 vCPUs (Intel Xeon).", "r²SCAN+rVV10 single point of a slab in our DFT code, 3 runs (84 to 168 atoms): 36 to 370 s each on 16 vCPUs (AMD EPYC, Intel Xeon)."]}